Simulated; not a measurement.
{"formula": "TaZnGa", "space_group": "Amm2", "property": "Bader charges", "method": {"name": "r²SCAN, with Bader's analysis of the density", "program": "our DFT code", "known_error": "In our tests on over 100 crystals, our DFT code's and VASP's mean charges of an element differed by 0.01 e in the median, and by about 0.3 e at most, in perchlorates, where our DFT code's match a calculation with all the electrons."}, "notes": ["A Bader charge is not an oxidation state: in a salt it's usually smaller, and in an alloy it also counts how the atoms share the space.", "Our own script averages the atoms' charges, and gives any maximum of the density on a bond between two like atoms of a non-metal or metalloid to those atoms.", "Electrons between the atoms, as in an electride, count as an atom's unless the density has a maximum there.", "The values leave out spin–orbit coupling."], "structure": {"cell": {"a": 8.299, "b": 5, "c": 8.57}, "sites": [["Ta", "4c", 0.1889, 0, 0], ["Ta", "4c", 0.3157, 0, 0.3302], ["Zn", "2a", 0, 0, 0.4933], ["Zn", "2b", 0.5, 0, 0.8316], ["Zn", "4d", 0, 0.2393, 0.2528], ["Ga", "4c", 0.2416, 0, 0.6684], ["Ga", "4e", 0.5, 0.2427, 0.0752]], "relaxed_in": "r²SCAN", "starting_structure": "a guess, made by putting other elements into another crystal's structure, and relaxing or resizing it with learned potentials"}, "values": {"mean_charges_e": {"Ta": 0.6, "Zn": -0.26, "Ga": -0.34}, "mean_basin_volumes_Å3": {"Ta": 17.0, "Zn": 13.0, "Ga": 14.4}}, "ground_state": {"method": "r²SCAN", "program": "our DFT code", "energy_above_hull_meV_per_atom": 15, "magnetic_order": "none"}, "notes_on_the_results": {"notes": ["The remaining notes are on the crystal's structure and ground state.", "The crystal lies 15 meV per atom above another structure of this formula, one from our own calculations in space group P4_122."]}, "run_times": {"this_property": ["Our DFT code, r²SCAN single point with Bader charges (12 atoms, 500 k-points): 78 s on 4 vCPUs (AMD EPYC)."]}}